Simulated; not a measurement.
{"series": "Ordered monolayers: R–SO₃H → RSO₃* + H*; bare anatase TiO₂(101); 2.58 molecules per nm²", "what_changes": "the tail", "about": "These values are gathered from the members' own records, and the series may have further members that aren't given here. A pair of members is compared in the methods that have both. The methods disagree on it if two put it in opposite orders, each by more than any stated margin, and it's otherwise too close to tell if one is within that margin. Signs are counted likewise. A percentage is null where the mean size is within the margin. Agreement between methods doesn't show that they're right.", "quantities": [{"quantity": "the energy of the equation, per molecule, in eV", "methods_and_checks": ["Plane-wave PAW DFT in VASP 6.6.1, at 0 K with no vibrations. rev-vdW-DF2 relaxed the structures, and r²SCAN+rVV10, optB88-vdW and BEEF-vdW are single points on those. These calculations missed our marks against measured monolayers, as their changes of work function are off by 69 to 87%, mostly too negative, and their energies are unchecked. A second, harder search of 55 random layers found a packing over 0.1 eV lower for 3 of them, by up to 0.3 eV (16%). It moved their changes of work function, which depend strongly on the packing, by about 0.14 eV (12%) on average, and by up to 1.6 eV."], "members": [{"member": "R = butyl", "rev-vdW-DF2": -2.08, "r²SCAN+rVV10": -2.36, "optB88-vdW": -2.38, "BEEF-vdW": -1.59}, {"member": "R = phenyl", "rev-vdW-DF2": -1.97, "r²SCAN+rVV10": -2.25, "optB88-vdW": -2.23, "BEEF-vdW": -1.51}, {"member": "R = octyl", "rev-vdW-DF2": -2.4, "r²SCAN+rVV10": -2.69, "optB88-vdW": -2.84, "BEEF-vdW": -1.92}, {"member": "R = 1H,1H,2H,2H-perfluorodecyl", "rev-vdW-DF2": -2.45, "r²SCAN+rVV10": -2.85, "optB88-vdW": -3.08, "BEEF-vdW": -2.28}, {"member": "R = dodecyl", "rev-vdW-DF2": -2.75, "r²SCAN+rVV10": -3.04, "optB88-vdW": -3.33, "BEEF-vdW": -2.21}, {"member": "R = octadecyl", "rev-vdW-DF2": -3.28, "r²SCAN+rVV10": -3.58, "optB88-vdW": -4.07, "BEEF-vdW": -2.61}], "agreement": {"margin": 0.1, "all methods": {"on_each_member's_sign": {"agree": 6, "disagree": 0}, "on_each_pair's_order": {"agree": 12, "disagree": 0, "too_close_to_tell": 3}}, "r²SCAN+rVV10 against rev-vdW-DF2": {"on_each_member's_sign": {"agree": 6, "disagree": 0}, "on_each_pair's_order": {"agree": 14, "disagree": 0, "too_close_to_tell": 1}, "mean_difference": -0.307, "mean_absolute_difference_as_percent_of_the_mean_size": 12.3, "mean_absolute_difference_in_changes_between_members_as_percent_of_their_mean_size": 7.7}, "optB88-vdW against rev-vdW-DF2": {"on_each_member's_sign": {"agree": 6, "disagree": 0}, "on_each_pair's_order": {"agree": 14, "disagree": 0, "too_close_to_tell": 1}, "mean_difference": -0.5, "mean_absolute_difference_as_percent_of_the_mean_size": 20.1, "mean_absolute_difference_in_changes_between_members_as_percent_of_their_mean_size": 43.9}, "BEEF-vdW against rev-vdW-DF2": {"on_each_member's_sign": {"agree": 6, "disagree": 0}, "on_each_pair's_order": {"agree": 12, "disagree": 0, "too_close_to_tell": 3}, "mean_difference": 0.468, "mean_absolute_difference_as_percent_of_the_mean_size": 18.8, "mean_absolute_difference_in_changes_between_members_as_percent_of_their_mean_size": 31.9}}}, {"quantity": "the change of work function, in eV", "methods_and_checks": ["Plane-wave PAW DFT in VASP 6.6.1, at 0 K with no vibrations. rev-vdW-DF2 relaxed the structures, and r²SCAN+rVV10, optB88-vdW and BEEF-vdW are single points on those. These calculations missed our marks against measured monolayers, as their changes of work function are off by 69 to 87%, mostly too negative, and their energies are unchecked. A second, harder search of 55 random layers found a packing over 0.1 eV lower for 3 of them, by up to 0.3 eV (16%). It moved their changes of work function, which depend strongly on the packing, by about 0.14 eV (12%) on average, and by up to 1.6 eV."], "members": [{"member": "R = butyl", "rev-vdW-DF2": -1.11, "r²SCAN+rVV10": -1.09, "optB88-vdW": -1.11, "BEEF-vdW": -1.03}, {"member": "R = phenyl", "rev-vdW-DF2": -1.49, "r²SCAN+rVV10": -1.48, "optB88-vdW": -1.5, "BEEF-vdW": -1.4}, {"member": "R = octyl", "rev-vdW-DF2": -0.2, "r²SCAN+rVV10": -0.15, "optB88-vdW": -0.19, "BEEF-vdW": -0.13}, {"member": "R = 1H,1H,2H,2H-perfluorodecyl", "rev-vdW-DF2": 0.06, "r²SCAN+rVV10": 0.1, "optB88-vdW": 0.06, "BEEF-vdW": 0.15}, {"member": "R = dodecyl", "rev-vdW-DF2": -0.15, "r²SCAN+rVV10": -0.1, "optB88-vdW": -0.14, "BEEF-vdW": -0.08}, {"member": "R = octadecyl", "rev-vdW-DF2": -0.14, "r²SCAN+rVV10": -0.1, "optB88-vdW": -0.13, "BEEF-vdW": -0.07}], "agreement": {"margin": 0.3, "all methods": {"on_each_member's_sign": {"agree": 2, "disagree": 0, "too_close_to_tell": 4}, "on_each_pair's_order": {"agree": 9, "disagree": 0, "too_close_to_tell": 6}}, "r²SCAN+rVV10 against rev-vdW-DF2": {"on_each_member's_sign": {"agree": 2, "disagree": 0, "too_close_to_tell": 4}, "on_each_pair's_order": {"agree": 9, "disagree": 0, "too_close_to_tell": 6}, "mean_difference": 0.035, "mean_absolute_difference_as_percent_of_the_mean_size": 6.7, "mean_absolute_difference_in_changes_between_members_as_percent_of_their_mean_size": 2.7}, "optB88-vdW against rev-vdW-DF2": {"on_each_member's_sign": {"agree": 2, "disagree": 0, "too_close_to_tell": 4}, "on_each_pair's_order": {"agree": 9, "disagree": 0, "too_close_to_tell": 6}, "mean_difference": 0.00333, "mean_absolute_difference_as_percent_of_the_mean_size": 1.3, "mean_absolute_difference_in_changes_between_members_as_percent_of_their_mean_size": 1.3}, "BEEF-vdW against rev-vdW-DF2": {"on_each_member's_sign": {"agree": 2, "disagree": 0, "too_close_to_tell": 4}, "on_each_pair's_order": {"agree": 9, "disagree": 0, "too_close_to_tell": 6}, "mean_difference": 0.0783, "mean_absolute_difference_as_percent_of_the_mean_size": 14.9, "mean_absolute_difference_in_changes_between_members_as_percent_of_their_mean_size": 1.6}}}]}